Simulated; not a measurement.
{"formula": "AgBS4O14", "space_group": "P2_1/c", "property": "Bader charges", "method": {"name": "r²SCAN, with Bader's analysis of the density", "program": "our DFT code", "known_error": "In our tests on over 100 crystals, our DFT code's and VASP's mean charges of an element differed by 0.01 e in the median, and by about 0.3 e at most, in perchlorates, where our DFT code's match a calculation with all the electrons."}, "notes": ["Sites are numbered by element in the order of the structure's list, and are given only where an element's atoms differ by 0.05 e or more.", "A Bader charge is not an oxidation state: in a salt it's usually smaller, and in an alloy it also counts how the atoms share the space.", "Our own script averages the atoms' charges, and gives any maximum of the density on a bond between two like atoms of a non-metal or metalloid to those atoms.", "The remaining notes are on the crystal's structure and ground state.", "r²SCAN puts Cu's and Ag's filled d levels too high, so such a compound's gap is typically 0.8 to 1.5 eV too narrow, and can close."], "values": {"mean_charges_e": {"Ag": 0.87, "B": 2.45, "S": 3.95, "O": -1.37}, "charges_of_unlike_sites_e": {"O1": -1.35, "O2": -1.35, "O3": -1.27, "O4": -1.35, "O5": -1.46, "O6": -1.35, "O7": -1.35, "O8": -1.45, "O9": -1.46, "O10": -1.35, "O11": -1.34, "O12": -1.46, "O13": -1.35, "O14": -1.25}, "mean_basin_volumes_Å3": {"Ag": 19.5, "B": 1.2, "S": 3.9, "O": 16.4}}, "structure": {"cell": {"a": 10.995, "b": 8.699, "c": 12.891, "beta": 109.35}, "sites": [["Ag", "4e", 0.2055, 0.2325, 0.0765], ["B", "4e", 0.2605, 0.7232, 0.3334], ["S", "4e", 0.0843, 0.6184, 0.677], ["S", "4e", 0.118, 0.5989, 0.9057], ["S", "4e", 0.305, 0.0789, 0.8548], ["S", "4e", 0.4467, 0.6211, 0.265], ["O", "4e", 0.0416, 0.1498, 0.8957], ["O", "4e", 0.0374, 0.7243, 0.9115], ["O", "4e", 0.0651, 0.5269, 0.7817], ["O", "4e", 0.1321, 0.0299, 0.4756], ["O", "4e", 0.1478, 0.7309, 0.23], ["O", "4e", 0.1711, 0.527, 0.6421], ["O", "4e", 0.2233, 0.1307, 0.7502], ["O", "4e", 0.252, 0.6552, 0.9088], ["O", "4e", 0.2567, 0.5742, 0.3857], ["O", "4e", 0.3392, 0.1781, 0.9474], ["O", "4e", 0.3704, 0.5846, 0.1557], ["O", "4e", 0.3835, 0.7462, 0.3148], ["O", "4e", 0.4202, 0.1552, 0.2076], ["O", "4e", 0.4433, 0.0259, 0.8446]], "relaxed_in": "r²SCAN", "starting_structure": "a guess, made by putting other elements into another crystal's structure, and relaxing or resizing it with learned potentials"}, "ground_state": {"method": "r²SCAN", "program": "our DFT code", "energy_above_hull_meV_per_atom": 0, "magnetic_order": "none"}, "notes_on_the_results": {"notes": ["The basins leave out 9% of the cell, where the density is under 0.001 electrons per bohr³."]}, "run_times": {"this_property": ["Our DFT code, r²SCAN single point with Bader charges (80 atoms, 36 k-points): 73 s on 16 vCPUs (AMD EPYC)."]}}